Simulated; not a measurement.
{"series": "Single impacts of Ar at 25 eV on Si(111), along the normal, aimed at point 1 of an evenly scattered sequence", "what_changes": "the surface's ending or coverage, and with it the atoms at the aim", "about": "These values are gathered from the members' own records, and the series may have further members that aren't given here. A pair of members is compared in the methods that have both. The methods disagree on it if two put it in opposite orders, each by more than any stated margin, and it's otherwise too close to tell if one is within that margin. Signs are counted likewise. A percentage is null where the mean size is within the margin. Agreement between methods doesn't show that they're right.", "quantities": [{"quantity": "the share of its energy that the projectile takes away, in %", "methods_and_checks": ["Each value is from one trajectory of a neutral atom into a slab at rest, by Born–Oppenheimer dynamics in VASP in the functional that is named. It hasn't been checked against measurements. The periodic cells are small, which can change what leaves and the damage. Such cells were tested against much larger ones with Ar, on a learned potential. Where either cell lost an atom off its top, both lost as many in about 70%. The counts of broken bonds differed by 28% of their mean. Bonds are judged by distance."], "members": [{"member": "Si(111), with one CH₃ on each top Si atom", "note": "In r²SCAN: The Ar is still trapped at the end, and once relaxed lies 1.5 Å beneath the host's top, 2.53 Å from the nearest Si. Nothing leaves within 441 fs. Once relaxed, atoms of the slab that have moved by over 1 Å: 18 H (the deepest began 2.3 Å above the host's top), of which 17 took a like atom's place (17 with no change of bonds, as when a group turns). The furthest move is 2.13 Å. Bonds between its remaining atoms that are broken: none. New ones: none. Its own record lists a doubt.", "r²SCAN": 0.0}, {"member": "Si(111), with one Cl on each top Si atom", "note": "In r²SCAN: The Ar is reflected, and keeps 2.56 eV (10.2% of its energy). Nothing else leaves within 702 fs. No bond is left broken or new. Its own record lists a doubt.", "r²SCAN": 10.2}, {"member": "Si(111), with one H on each top Si atom", "note": "In r²SCAN: The Ar is still trapped at the end, and once relaxed lies 3.9 Å beneath the host's top, 2.55 Å from the nearest Si. Nothing leaves within 533 fs. Once relaxed, atoms of the slab that have moved by over 1 Å: 2 Si (the deepest began 3.9 Å beneath the host's top). The furthest move is 1.65 Å. Bonds between its remaining atoms that are broken: 1 Si–Si. New ones: 2 Si–Si (2.66 to 2.75 Å). Its own record lists a doubt.", "r²SCAN": 0.0}, {"member": "Si(111), with one OH on each top Si atom", "note": "In r²SCAN: The Ar is still trapped at the end, and once relaxed lies 1.4 Å beneath the host's top, 2.53 Å from the nearest Si. Nothing leaves within 591 fs. Once relaxed, the slab's remaining atoms are within 0.8 Å of their places, and no bond between them is broken or new. Its own record lists a doubt.", "r²SCAN": 0.0}, {"member": "bare Si(111), with adatoms and rest atoms (2×2)", "note": "In r²SCAN: The Ar is reflected, and keeps 3.31 eV (13.2% of its energy). Nothing else leaves within 540 fs. Once relaxed, atoms of the slab that have moved by over 1 Å: 6 Si (the deepest began 2.4 Å beneath the host's top), of which 1 took a like atom's place. The furthest move is 3.01 Å. Bonds between its remaining atoms that are broken: 8 Si–Si. New ones: 9 Si–Si (2.31 to 2.54 Å). Its own record lists a doubt.", "r²SCAN": 13.2}, {"member": "Si(111), with one H on each top Si atom, after 5.2 exchanges per nm² of H for Br", "note": "In r²SCAN: The Ar is reflected, and keeps 6.35 eV (25.4% of its energy). Nothing else leaves within 490 fs. Once relaxed, atoms of the slab that have moved by over 1 Å: 1 Si and 1 Br (the deepest began level with the host's top). The furthest move is 2.10 Å. Bonds between its remaining atoms that are broken: 3 Si–Si. New ones: 2 Si–Si and 1 Si–Br (2.35 to 2.42 Å).", "r²SCAN": 25.4}, {"member": "Si(111), with one H on each top Si atom, after 5.2 exchanges per nm² of H for Cl", "note": "In r²SCAN: The Ar is reflected, and keeps 2.02 eV (8.1% of its energy). Knocked off the top: Cl. Once relaxed, the slab's remaining atoms are within 0.1 Å of their places, and no bond between them is broken or new.", "r²SCAN": 8.1, "PBEsol": 7.8, "RPBE": 9.2}, {"member": "Si(111), with one H on each top Si atom, after 5.2 exchanges per nm² of H for F", "note": "In r²SCAN: The Ar is still trapped at the end, and once relaxed lies 1.5 Å beneath the host's top, 2.53 Å from the nearest Si. Nothing leaves within 532 fs. Once relaxed, atoms of the slab that have moved by over 1 Å: 1 F (it began 1.6 Å above the host's top). The furthest move is 7.69 Å. Bonds between its remaining atoms that are broken: 1 Si–Si and 1 Si–F. New ones: 1 Si–F (1.62 Å). Its own record lists a doubt.", "r²SCAN": 0.0}, {"member": "Si(111), with one H on each top Si atom, after 7.8 exchanges per nm² of H for Cl", "note": "In r²SCAN: The Ar is still trapped at the end, and once relaxed lies 1.5 Å beneath the host's top, 2.53 Å from the nearest Si. Nothing leaves within 535 fs. Once relaxed, the slab's remaining atoms are within 0.3 Å of their places, and no bond between them is broken or new.", "r²SCAN": 0.0, "PBEsol": 0.0, "RPBE": 0.0}, {"member": "Si(111), with one H on each top Si atom, after 7.8 exchanges per nm² of H for F", "note": "In r²SCAN: The Ar is reflected, and keeps 1.41 eV (5.6% of its energy). Nothing else leaves within 413 fs. Once relaxed, atoms of the slab that have moved by over 1 Å: 3 Si and 1 F (the deepest began 7.0 Å beneath the host's top), of which 1 took a like atom's place. The furthest move is 4.32 Å. Bonds between its remaining atoms that are broken: 7 Si–Si. New ones: 8 Si–Si (2.30 to 2.75 Å). Its own record lists a doubt.", "r²SCAN": 5.6}], "agreement": {"margin": 1.0, "all methods": {"on_each_member's_sign": {"agree": 1, "disagree": 0, "too_close_to_tell": 1}, "on_each_pair's_order": {"agree": 1, "disagree": 0}}, "PBEsol against r²SCAN": {"on_each_member's_sign": {"agree": 1, "disagree": 0, "too_close_to_tell": 1}, "on_each_pair's_order": {"agree": 1, "disagree": 0}, "mean_difference": -0.15, "mean_absolute_difference_as_percent_of_the_mean_size": 3.7, "mean_absolute_difference_in_changes_between_members_as_percent_of_their_mean_size": 3.7}, "RPBE against r²SCAN": {"on_each_member's_sign": {"agree": 1, "disagree": 0, "too_close_to_tell": 1}, "on_each_pair's_order": {"agree": 1, "disagree": 0}, "mean_difference": 0.55, "mean_absolute_difference_as_percent_of_the_mean_size": 13.6, "mean_absolute_difference_in_changes_between_members_as_percent_of_their_mean_size": 13.6}}}, {"quantity": "the projectile's greatest depth beneath the top layer of Si atoms, in Å", "methods_and_checks": ["Each value is from one trajectory of a neutral atom into a slab at rest, by Born–Oppenheimer dynamics in VASP in the functional that is named. It hasn't been checked against measurements. That layer's height is the one above which the slab at rest has about one such atom per 30 Å²."], "members": [{"member": "Si(111), with one CH₃ on each top Si atom", "note": "Its highest Si, which is bonded to 3 Si and 1 C, lies 0.0 Å above that layer, and its highest atom of any kind 2.3 Å. Its own record lists a doubt.", "r²SCAN": 2.28}, {"member": "Si(111), with one Cl on each top Si atom", "note": "Its highest Si, which is bonded to 3 Si and 1 Cl, lies 0.0 Å above that layer, and its highest atom of any kind 2.1 Å. Its own record lists a doubt.", "r²SCAN": -0.58}, {"member": "Si(111), with one H on each top Si atom", "note": "Its highest Si, which is bonded to 3 Si and 1 H, lies 0.0 Å above that layer, and its highest atom of any kind 1.5 Å. Its own record lists a doubt.", "r²SCAN": 4.41}, {"member": "Si(111), with one OH on each top Si atom", "note": "Its highest Si, which is bonded to 3 Si and 1 O, lies 0.0 Å above that layer, and its highest atom of any kind 2.1 Å. Its own record lists a doubt.", "r²SCAN": 2.49}, {"member": "bare Si(111), with adatoms and rest atoms (2×2)", "note": "Its highest Si, which is bonded to 4 Si, lies 0.7 Å above that layer, and its highest atom of any kind 0.7 Å. Its own record lists a doubt.", "r²SCAN": 2.58}, {"member": "Si(111), with one H on each top Si atom, after 5.2 exchanges per nm² of H for Br", "note": "Its highest Si, which is bonded to 3 Si and 1 H, lies 0.0 Å above that layer, and its highest atom of any kind 2.2 Å.", "r²SCAN": -3.31}, {"member": "Si(111), with one H on each top Si atom, after 5.2 exchanges per nm² of H for Cl", "note": "Its highest Si, which is bonded to 3 Si and 1 H, lies 0.1 Å above that layer, and its highest atom of any kind 2.1 Å.", "r²SCAN": -0.97, "PBEsol": -0.89, "RPBE": -0.95}, {"member": "Si(111), with one H on each top Si atom, after 5.2 exchanges per nm² of H for F", "note": "Its highest Si, which is bonded to 3 Si and 1 H, lies 0.1 Å above that layer, and its highest atom of any kind 1.6 Å. Its own record lists a doubt.", "r²SCAN": 2.19}, {"member": "Si(111), with one H on each top Si atom, after 7.8 exchanges per nm² of H for Cl", "note": "Its highest Si, which is bonded to 3 Si and 1 Cl, lies 0.0 Å above that layer, and its highest atom of any kind 2.1 Å.", "r²SCAN": 2.31, "PBEsol": 2.45, "RPBE": 2.37}, {"member": "Si(111), with one H on each top Si atom, after 7.8 exchanges per nm² of H for F", "note": "Its highest Si, which is bonded to 3 Si and 1 F, lies 0.0 Å above that layer, and its highest atom of any kind 1.6 Å. Its own record lists a doubt.", "r²SCAN": -0.41}], "agreement": {"margin": 0.1, "all methods": {"on_each_member's_sign": {"agree": 2, "disagree": 0}, "on_each_pair's_order": {"agree": 1, "disagree": 0}}, "PBEsol against r²SCAN": {"on_each_member's_sign": {"agree": 2, "disagree": 0}, "on_each_pair's_order": {"agree": 1, "disagree": 0}, "mean_difference": 0.11, "mean_absolute_difference_as_percent_of_the_mean_size": 6.7, "mean_absolute_difference_in_changes_between_members_as_percent_of_their_mean_size": 1.8}, "RPBE against r²SCAN": {"on_each_member's_sign": {"agree": 2, "disagree": 0}, "on_each_pair's_order": {"agree": 1, "disagree": 0}, "mean_difference": 0.04, "mean_absolute_difference_as_percent_of_the_mean_size": 2.4, "mean_absolute_difference_in_changes_between_members_as_percent_of_their_mean_size": 1.2}}}, {"quantity": "the greatest kinetic energy of any of the slab's atoms, in eV", "methods_and_checks": ["Each value is from one trajectory of a neutral atom into a slab at rest, by Born–Oppenheimer dynamics in VASP in the functional that is named. It hasn't been checked against measurements."], "members": [{"member": "Si(111), with one CH₃ on each top Si atom", "note": "Its own record lists a doubt.", "r²SCAN": 2.39}, {"member": "Si(111), with one Cl on each top Si atom", "note": "Its own record lists a doubt.", "r²SCAN": 5.96}, {"member": "Si(111), with one H on each top Si atom", "note": "Its own record lists a doubt.", "r²SCAN": 4.05}, {"member": "Si(111), with one OH on each top Si atom", "note": "Its own record lists a doubt.", "r²SCAN": 3.15}, {"member": "bare Si(111), with adatoms and rest atoms (2×2)", "note": "Its own record lists a doubt.", "r²SCAN": 4.23}, {"member": "Si(111), with one H on each top Si atom, after 5.2 exchanges per nm² of H for Br", "r²SCAN": 11.49}, {"member": "Si(111), with one H on each top Si atom, after 5.2 exchanges per nm² of H for Cl", "r²SCAN": 8.05, "PBEsol": 8.13, "RPBE": 8.02}, {"member": "Si(111), with one H on each top Si atom, after 5.2 exchanges per nm² of H for F", "note": "Its own record lists a doubt.", "r²SCAN": 5.59}, {"member": "Si(111), with one H on each top Si atom, after 7.8 exchanges per nm² of H for Cl", "r²SCAN": 4.12, "PBEsol": 3.93, "RPBE": 4.09}, {"member": "Si(111), with one H on each top Si atom, after 7.8 exchanges per nm² of H for F", "note": "Its own record lists a doubt.", "r²SCAN": 7.77}], "agreement": {"margin": 0.2, "all methods": {"on_each_member's_sign": {"agree": 2, "disagree": 0}, "on_each_pair's_order": {"agree": 1, "disagree": 0}}, "PBEsol against r²SCAN": {"on_each_member's_sign": {"agree": 2, "disagree": 0}, "on_each_pair's_order": {"agree": 1, "disagree": 0}, "mean_difference": -0.055, "mean_absolute_difference_as_percent_of_the_mean_size": 2.2, "mean_absolute_difference_in_changes_between_members_as_percent_of_their_mean_size": 6.9}, "RPBE against r²SCAN": {"on_each_member's_sign": {"agree": 2, "disagree": 0}, "on_each_pair's_order": {"agree": 1, "disagree": 0}, "mean_difference": -0.03, "mean_absolute_difference_as_percent_of_the_mean_size": 0.5, "mean_absolute_difference_in_changes_between_members_as_percent_of_their_mean_size": 0.0}}}, {"quantity": "the potential energy at the step with the greatest force on the projectile, in eV", "methods_and_checks": ["Single points in VASP on structures from one r²SCAN trajectory for each member, counted from the slab at rest and the projectile far away. All the methods share those structures, and what an impact leaves is partly chance, so their agreement doesn't make a jump between members a trend. No such energy has been checked against a measurement."], "members": [{"member": "Si(111), with one CH₃ on each top Si atom", "note": "Its own record lists a doubt.", "r²SCAN": 16.61, "r²SCAN+rVV10": 16.32, "PBEsol": 14.76, "RPBE": 16.63}, {"member": "Si(111), with one Cl on each top Si atom", "note": "Its own record lists a doubt.", "r²SCAN": 13.15, "r²SCAN+rVV10": 12.92, "PBEsol": 12.03, "RPBE": 13.69}, {"member": "Si(111), with one H on each top Si atom", "note": "Its own record lists a doubt.", "r²SCAN": 16.78, "r²SCAN+rVV10": 16.51, "PBEsol": 15.26, "RPBE": 17.02}, {"member": "Si(111), with one OH on each top Si atom", "note": "Its own record lists a doubt.", "r²SCAN": 18.18, "r²SCAN+rVV10": 17.88, "PBEsol": 16.42, "RPBE": 18.48, "HSE06": 18.46}, {"member": "bare Si(111), with adatoms and rest atoms (2×2)", "note": "Its own record lists a doubt.", "r²SCAN": 9.81, "r²SCAN+rVV10": 9.65, "PBEsol": 9.13, "RPBE": 10.23}, {"member": "Si(111), with one H on each top Si atom, after 5.2 exchanges per nm² of H for Br", "r²SCAN": 14.81, "r²SCAN+rVV10": 14.69, "PBEsol": 13.97, "RPBE": 14.94, "HSE06": 14.75}, {"member": "Si(111), with one H on each top Si atom, after 5.2 exchanges per nm² of H for Cl", "r²SCAN": 8.06, "r²SCAN+rVV10": 7.94, "PBEsol": 7.45, "RPBE": 8.21}, {"member": "Si(111), with one H on each top Si atom, after 5.2 exchanges per nm² of H for F", "note": "Its own record lists a doubt.", "r²SCAN": 4.59, "r²SCAN+rVV10": 4.47, "PBEsol": 4.35, "RPBE": 5.04}, {"member": "Si(111), with one H on each top Si atom, after 7.8 exchanges per nm² of H for Cl", "r²SCAN": 5.52, "r²SCAN+rVV10": 5.38, "PBEsol": 4.95, "RPBE": 5.87}, {"member": "Si(111), with one H on each top Si atom, after 7.8 exchanges per nm² of H for F", "note": "Its own record lists a doubt.", "r²SCAN": 14.05, "r²SCAN+rVV10": 13.86, "PBEsol": 13.15, "RPBE": 14.43}], "agreement": {"margin": 0.2, "all methods": {"on_each_member's_sign": {"agree": 10, "disagree": 0}, "on_each_pair's_order": {"agree": 44, "disagree": 0, "too_close_to_tell": 1}}, "r²SCAN+rVV10 against r²SCAN": {"on_each_member's_sign": {"agree": 10, "disagree": 0}, "on_each_pair's_order": {"agree": 44, "disagree": 0, "too_close_to_tell": 1}, "mean_difference": -0.194, "mean_absolute_difference_as_percent_of_the_mean_size": 1.6, "mean_absolute_difference_in_changes_between_members_as_percent_of_their_mean_size": 1.5}, "PBEsol against r²SCAN": {"on_each_member's_sign": {"agree": 10, "disagree": 0}, "on_each_pair's_order": {"agree": 44, "disagree": 0, "too_close_to_tell": 1}, "mean_difference": -1.01, "mean_absolute_difference_as_percent_of_the_mean_size": 8.3, "mean_absolute_difference_in_changes_between_members_as_percent_of_their_mean_size": 11.1}, "RPBE against r²SCAN": {"on_each_member's_sign": {"agree": 10, "disagree": 0}, "on_each_pair's_order": {"agree": 44, "disagree": 0, "too_close_to_tell": 1}, "mean_difference": 0.298, "mean_absolute_difference_as_percent_of_the_mean_size": 2.5, "mean_absolute_difference_in_changes_between_members_as_percent_of_their_mean_size": 3.4}, "HSE06 against r²SCAN": {"on_each_member's_sign": {"agree": 2, "disagree": 0}, "on_each_pair's_order": {"agree": 1, "disagree": 0}, "mean_difference": 0.11, "mean_absolute_difference_as_percent_of_the_mean_size": 1.0, "mean_absolute_difference_in_changes_between_members_as_percent_of_their_mean_size": 10.1}}}, {"quantity": "the lasting energy of the relaxed slab and of all that left it, in eV", "methods_and_checks": ["Single points in VASP on structures from one r²SCAN trajectory for each member, counted from the slab at rest and the projectile far away. All the methods share those structures, and what an impact leaves is partly chance, so their agreement doesn't make a jump between members a trend. No such energy has been checked against a measurement. The periodic cells are small, which can change what leaves and the damage. Such cells were tested against much larger ones with Ar, on a learned potential. Where either cell lost an atom off its top, both lost as many in about 70%. The counts of broken bonds differed by 28% of their mean. Bonds are judged by distance."], "members": [{"member": "Si(111), with one CH₃ on each top Si atom", "note": "One k-point couples the damage to its periodic images, so each method's value includes +0.01 eV, by which a shifted 2×2 mesh changes r²SCAN's on the same structures. Its own record lists a doubt.", "r²SCAN": 6.79, "r²SCAN+rVV10": 6.6, "PBEsol": 5.88, "RPBE": 6.86}, {"member": "Si(111), with one Cl on each top Si atom", "note": "No bond is left broken or new. Its own record lists a doubt."}, {"member": "Si(111), with one H on each top Si atom", "note": "One k-point couples the damage to its periodic images, so each method's value includes +0.13 eV, by which a shifted 2×2 mesh changes r²SCAN's on the same structures. Its own record lists a doubt.", "r²SCAN": 7.0, "r²SCAN+rVV10": 6.79, "PBEsol": 5.91, "RPBE": 6.93}, {"member": "Si(111), with one OH on each top Si atom", "note": "One k-point couples the damage to its periodic images, so each method's value includes +0.01 eV, by which a shifted 2×2 mesh changes r²SCAN's on the same structures. Its own record lists a doubt.", "r²SCAN": 6.46, "r²SCAN+rVV10": 6.27, "PBEsol": 5.58, "RPBE": 6.64}, {"member": "bare Si(111), with adatoms and rest atoms (2×2)", "note": "One k-point couples the damage to its periodic images, so each method's value includes +0.85 eV, by which a shifted 2×2 mesh changes r²SCAN's on the same structures. Its own record lists a doubt.", "r²SCAN": 4.87, "r²SCAN+rVV10": 4.86, "PBEsol": 4.32, "RPBE": 4.44}, {"member": "Si(111), with one H on each top Si atom, after 5.2 exchanges per nm² of H for Br", "note": "One k-point couples the damage to its periodic images, so each method's value includes +0.03 eV, by which a shifted 2×2 mesh changes r²SCAN's on the same structures.", "r²SCAN": 4.48, "r²SCAN+rVV10": 4.43, "PBEsol": 3.62, "RPBE": 4.16}, {"member": "Si(111), with one H on each top Si atom, after 5.2 exchanges per nm² of H for Cl", "note": "One k-point couples the damage to its periodic images, so each method's value includes +0.00 eV, by which a shifted 2×2 mesh changes r²SCAN's on the same structures.", "r²SCAN": 4.1, "r²SCAN+rVV10": 4.23, "PBEsol": 4.33, "RPBE": 3.73}, {"member": "Si(111), with one H on each top Si atom, after 5.2 exchanges per nm² of H for F", "note": "One k-point couples the damage to its periodic images, so each method's value includes +0.14 eV, by which a shifted 2×2 mesh changes r²SCAN's on the same structures. Its own record lists a doubt.", "r²SCAN": 8.9, "r²SCAN+rVV10": 8.68, "PBEsol": 8.08, "RPBE": 9.11}, {"member": "Si(111), with one H on each top Si atom, after 7.8 exchanges per nm² of H for Cl", "note": "One k-point couples the damage to its periodic images, so each method's value includes +0.01 eV, by which a shifted 2×2 mesh changes r²SCAN's on the same structures.", "r²SCAN": 6.63, "r²SCAN+rVV10": 6.44, "PBEsol": 5.73, "RPBE": 6.71}, {"member": "Si(111), with one H on each top Si atom, after 7.8 exchanges per nm² of H for F", "note": "One k-point couples the damage to its periodic images, so each method's value includes +0.27 eV, by which a shifted 2×2 mesh changes r²SCAN's on the same structures. Its own record lists a doubt.", "r²SCAN": 7.64, "r²SCAN+rVV10": 7.54, "PBEsol": 6.32, "RPBE": 6.9}], "agreement": {"margin": 0.3, "all methods": {"on_each_member's_sign": {"agree": 9, "disagree": 0}, "on_each_pair's_order": {"agree": 23, "disagree": 1, "too_close_to_tell": 12}}, "r²SCAN+rVV10 against r²SCAN": {"on_each_member's_sign": {"agree": 9, "disagree": 0}, "on_each_pair's_order": {"agree": 32, "disagree": 0, "too_close_to_tell": 4}, "mean_difference": -0.114, "mean_absolute_difference_as_percent_of_the_mean_size": 2.3, "mean_absolute_difference_in_changes_between_members_as_percent_of_their_mean_size": 7.1}, "PBEsol against r²SCAN": {"on_each_member's_sign": {"agree": 9, "disagree": 0}, "on_each_pair's_order": {"agree": 29, "disagree": 1, "too_close_to_tell": 6}, "mean_difference": -0.789, "mean_absolute_difference_as_percent_of_the_mean_size": 13.3, "mean_absolute_difference_in_changes_between_members_as_percent_of_their_mean_size": 24.2}, "RPBE against r²SCAN": {"on_each_member's_sign": {"agree": 9, "disagree": 0}, "on_each_pair's_order": {"agree": 25, "disagree": 0, "too_close_to_tell": 11}, "mean_difference": -0.154, "mean_absolute_difference_as_percent_of_the_mean_size": 4.3, "mean_absolute_difference_in_changes_between_members_as_percent_of_their_mean_size": 20.8}}}]}